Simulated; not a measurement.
{"property": "segregation of a dopant, solute or vacancy to a planar fault", "host": "Cu", "host_structure": "fcc", "fault": "top of the slip by 1/2[1 -1 0] on (1 1 0)", "guest": "Re on a site of Cu", "series": ["Guests on sites of Cu at the top of the slip by 1/2[1 -1 0] on (1 1 0) in fcc Cu"], "definition": "A segregation energy is that of the cell with the guest at a site, less that with it at the reference, 10.8 Å from the fault's middle. A negative one means that the fault binds the guest. The crystal has slipped by 0.50 of the vector, where its energy is highest, so a negative one lowers the barrier to slip.", "method": "r²SCAN, with plane waves and PAW, in a fixed periodic cell of 136 sites, in which the faults lie 22 Å apart and the guest 8.8 Å from its images. The learned potential PET-MAD, which knows no charge, relaxed 15 starts, with the guest or its neighbours pushed off each site. r²SCAN relaxed every atom, from each ideal site, keeping each start's symmetry, with each atomic plane's centre held sideways. The plane waves faded out smoothly about a cutoff of 450 eV, with Gaussian smearing of 0.2 eV, and energies are taken to zero width. It was relaxed on 4×4×1 k-points, and its energy is on 7×7×2. The DFT code's search for lower electronic states ran on each final structure, on the coarser mesh, and included magnetic ones. PBEsol and RPBE repeated the main sites as single points on r²SCAN's structures, at 360 and 360 eV. The structures were scaled by 0.997 for PBEsol and 1.027 for RPBE, which brings the pure host to that functional's own volume. There is no spin–orbit coupling, and no vibration or temperature. Neighbours are listed out to 3.08 Å, or to 1.22 times the nearest one's distance if that is more.", "known_errors": "These segregation energies haven't been checked against measurements. Wider or longer cells, or denser k-meshes, moved the energies of ten substitutional solutes in nonmagnetic elemental metals by 0.005 eV (5%) on average, and at most by 0.02. Larger cells weren't tried in compounds. A search with three times the starts and no symmetry changed one of 13 cases drawn at random, none of them an interstitial, by over 0.01 eV. That was Ni in TiN, by 0.06, which can leave its site in several directions. A metal's expansion is an estimate, corrected by the finer mesh's stress and a guessed stiffness, and can differ by 0.05 Å from its relaxed structure's.", "segregation_energy_on_the_site_nearest_the_fault's_middle_eV": {"r2SCAN": 0.251, "PBEsol": 0.259, "RPBE": 0.272}, "agreement": "The methods agree on the sign. They span 0.021, or 8% of their mean size.", "lowest_site_near_the_fault": {"height_ang": -1.9, "segregation_energy_eV": {"r2SCAN": -0.007, "PBEsol": -0.018, "RPBE": 0.004}}, "sites": [{"height_ang": -0.75, "segregation_energy_eV": {"r2SCAN": 0.251, "PBEsol": 0.259, "RPBE": 0.272}, "r2SCAN": {"without_the_guest": {"neighbours_ang": "2 Cu at 2.328, 1 Cu at 2.465, 4 Cu at 2.476, 2 Cu at 2.528, 2 Cu at 2.932", "bader_charge_e": -0.02}, "neighbours_ang": "2 Cu at 2.401, 4 Cu at 2.555, 2 Cu at 2.579, 1 Cu at 2.597, 2 Cu at 2.792", "move_off_the_site_ang": 0.14, "bader_charge_e": 0.05, "segregation_on_the_coarser_mesh_eV": 0.3}}, {"height_ang": -1.9, "segregation_energy_eV": {"r2SCAN": -0.007, "PBEsol": -0.018, "RPBE": 0.004}, "r2SCAN": {"without_the_guest": {"neighbours_ang": "4 Cu at 2.476, 2 Cu at 2.528, 4 Cu at 2.551, 1 Cu at 2.557, 2 Cu at 2.932", "bader_charge_e": 0.01}, "neighbours_ang": "4 Cu at 2.534, 2 Cu at 2.547, 4 Cu at 2.586, 1 Cu at 2.608, 2 Cu at 2.855", "move_off_the_site_ang": 0.05, "bader_charge_e": 0.03, "segregation_on_the_coarser_mesh_eV": -0.007}}, {"height_ang": -3.21, "segregation_energy_eV": {"r2SCAN": 0.024}, "r2SCAN": {"without_the_guest": {"neighbours_ang": "1 Cu at 2.465, 1 Cu at 2.514, 4 Cu at 2.520, 2 Cu at 2.528, 4 Cu at 2.551", "bader_charge_e": 0.0}, "neighbours_ang": "1 Cu at 2.520, 6 Cu at 2.554, 3 Cu at 2.567, 2 Cu at 2.569", "move_off_the_site_ang": 0.01, "bader_charge_e": 0.02, "segregation_on_the_coarser_mesh_eV": 0.033}}, {"height_ang": -9.52, "segregation_energy_eV": {"r2SCAN": -0.001}, "r2SCAN": {"without_the_guest": {"neighbours_ang": "12 Cu at 2.529", "bader_charge_e": 0.0}, "neighbours_ang": "8 Cu at 2.557, 4 Cu at 2.561", "move_off_the_site_ang": 0.0, "bader_charge_e": 0.01, "segregation_on_the_coarser_mesh_eV": -0.013}}, {"height_ang": 10.78, "role": "the reference", "stands_at_eV": 0.0, "r2SCAN": {"without_the_guest": {"neighbours_ang": "12 Cu at 2.529", "bader_charge_e": 0.0}, "neighbours_ang": "2 Cu at 2.553, 8 Cu at 2.558, 2 Cu at 2.563", "move_off_the_site_ang": 0.0, "bader_charge_e": 0.01}}], "relaxation_volume_at_the_reference_from_the_cell's_pressure_r2SCAN_ang3": 4.3, "clean_fault_r2SCAN": {"energy_mJ_per_m2": 772, "expansion_along_the_normal_ang": 0.07, "volume_for_each_site_ang3": 11.47}, "perfect_crystal_r2SCAN": {"space_group": "Fm-3m (225)", "unstrained_cell_to_which_the_indices_refer": {"a_ang": 3.576, "b_ang": 3.576, "c_ang": 3.576, "alpha": 90.0, "beta": 90.0, "gamma": 90.0}, "bulk_modulus_at_fixed_shape_and_sites_GPa": 162}, "structures_r2SCAN": {"about": "The atoms are those nearest the guest, in Å from it, with z along the fault's normal.", "cell_ang": [[5.057, -7.151, 0.0], [5.057, 7.151, 0.0], [0.0, -1.788, 21.56]], "at_a_height_of_-0.75_ang": ["Re 0.000 0.000 0.000", "Cu 0.000 1.916 1.446", "Cu 0.000 -1.916 1.448", "Cu -1.269 -1.786 -1.313", "Cu 1.269 -1.786 -1.313", "Cu 1.271 1.794 -1.304", "Cu -1.271 1.794 -1.304", "Cu 2.573 0.002 -0.173", "Cu -2.573 0.002 -0.173", "Cu 0.000 0.007 -2.597", "Cu 1.234 0.002 2.505", "Cu -1.234 0.002 2.505", "Cu -2.483 -1.777 1.337", "Cu 2.483 -1.777 1.337", "Cu 2.484 1.786 1.333", "Cu -2.484 1.786 1.333", "Cu 0.000 -3.572 -0.171", "Cu 0.000 3.581 -0.164", "Cu 2.534 0.004 -2.629", "Cu -2.534 0.004 -2.629", "Cu 0.000 -1.805 3.854", "Cu 0.000 1.812 3.853", "Cu 2.531 3.581 -0.152", "Cu -2.531 3.581 -0.152", "Cu 3.799 1.800 -1.321", "Cu -3.799 1.800 -1.321", "Cu 0.000 -3.570 -2.632", "Cu 0.000 3.577 -2.626", "Cu -1.261 -1.781 -3.868", "Cu 1.261 -1.781 -3.868"], "at_the_reference": ["Re 0.000 0.000 0.000", "Cu 2.553 0.000 0.000", "Cu -2.553 0.000 0.000", "Cu 1.279 -1.807 -1.282", "Cu 1.279 1.807 1.282", "Cu -1.279 -1.807 -1.282", "Cu -1.279 1.807 1.282", "Cu 1.279 -1.809 1.281", "Cu 1.279 1.809 -1.281", "Cu -1.279 -1.809 1.281", "Cu -1.279 1.809 -1.281", "Cu 0.000 0.002 -2.563", "Cu 0.000 -0.002 2.563", "Cu 0.000 3.573 0.002", "Cu 0.000 -3.573 -0.002", "Cu 2.534 0.000 -2.538", "Cu 2.534 0.000 2.538", "Cu -2.534 0.000 -2.538", "Cu -2.534 0.000 2.538", "Cu -2.528 -3.576 0.000", "Cu -2.528 3.576 0.000", "Cu 3.798 -1.793 1.270", "Cu 3.798 1.793 -1.270", "Cu -3.798 -1.793 1.270", "Cu -3.798 1.793 -1.270", "Cu 0.000 -3.582 2.540", "Cu 0.000 3.582 -2.540", "Cu 0.000 3.581 2.542", "Cu 0.000 -3.581 -2.542", "Cu 1.262 -1.787 -3.809"]}, "run_times": ["r²SCAN relaxation of the perfect crystal, in the DFT code (1 atoms): 12 s on 8 vCPUs (AMD EPYC).", "r²SCAN single points of the perfect crystal, in the DFT code (17 atoms): 338 s on 8 vCPUs (AMD EPYC).", "r²SCAN relaxations and single points along a slip, in the DFT code (17 atoms): 1,095 s on 16 vCPUs (AMD EPYC).", "a search of a guest's sites and forms on the learned potential PET-MAD (136 atoms): 50 s on 16 vCPUs (AMD EPYC).", "r²SCAN runs of the wide cell without a guest, in the DFT code, 2 runs (136 atoms): 248 to 1,100 s each on 16 vCPUs (AMD EPYC 9755, Intel Xeon).", "r²SCAN relaxation and single point of a guest at one site, in the DFT code, 5 runs (136 atoms): 2,687 to 3,295 s each on 16 vCPUs (AMD EPYC 9755, Intel Xeon).", "PBEsol search for the perfect crystal's volume, in the DFT code (1 atoms): 4 s on 8 vCPUs (AMD EPYC).", "PBEsol single points on r²SCAN's structures, in the DFT code, 3 runs (136 atoms): 1,032 to 1,339 s each on 16 vCPUs (AMD EPYC 9755, Intel Xeon).", "RPBE search for the perfect crystal's volume, in the DFT code (1 atoms): 6 s on 8 vCPUs (AMD EPYC).", "RPBE single points on r²SCAN's structures, in the DFT code, 3 runs (136 atoms): 444 to 1,314 s each on 16 vCPUs (AMD EPYC 9755, AMD EPYC 9R45, Intel Xeon Platinum 8488C)."]}